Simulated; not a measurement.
{"series": "Wet etching by H₂O₂ with H₃O⁺, as an oxidant, with 3 further water molecules: Si–SiH₃, with H or SiH₃ on the centre", "what_changes": "the number of SiH₃ groups on the centre", "about": "These values are gathered from the members' own records, and the series may have further members that aren't given here. A pair of members is compared in the methods that have both. The methods disagree on it if two put it in opposite orders, each by more than any stated margin, and it's otherwise too close to tell if one is within that margin. Signs are counted likewise. A percentage is null where the mean size is within the margin. Agreement between methods doesn't show that they're right.", "quantities": [{"quantity": "the free-energy barrier at 25 °C, in kJ/mol, as the largest rise from the separate reactants, their complex or an intermediate", "methods_and_checks": ["Each cluster is a free molecule, whose name gives the bond that breaks after a dash, or as atoms 1 and 2 of its SMILES, and one step's rate isn't a film's etch rate. The functionals' values are def2-TZVPD single points by PySCF 2.15.1, in SMD water unless another continuum is named, on B3LYP-D4's structures, which a learned potential proposed, and with B3LYP-D4's vibrations. Any CCSD(T) is Psi4 1.11's DLPNO, with MP2's correction to the basis limit and ωB97M-V's solvation. The separate reactants are the cluster alone, and the etchant with its waters, each at 1 mol/L but for water, which is pure. Every method's barrier is along the path whose top is the lowest found by ωB97M-V, though it may start from a minimum beside that path, and every method's highest free energy is on that same path, which needn't be the lowest by the other methods. These calculations missed their check against measurements. ωB97M-V's barriers are 13 kJ/mol (17%) off on average for molecules in water, and order 49 of 53 clearly different pairs rightly, but its differences are about as far off as the measured ones are large. Against films' etch rates it's 27 kJ/mol (30%) off for Si, Ge and their compounds, and 44 (54%) too low for metals' oxides. It orders only 24 of 35 clear pairs of films rightly, and wrongly makes nitride faster than silica in dilute HF, and Ge slower than Si in H₂O₂.", "In our oxidations by peroxides, ωB97M-V is on average 14 kJ/mol (about 12% of the barrier) above CCSD(T) at 100 highest saddles whose O–O is over 1.7 Å, by up to 49, but on average level with it at 292 shorter ones. So a barrier with a long O–O is probably too high, and its choice between two mechanisms with unlike O–O lengths is unreliable.", "The products' complex is the lowest oxidised form that was found, which may lie further steps beyond the last saddle.", "The etchant's parts start together, and the cost of bringing them together from a dilute bath is left out."], "members": [{"member": "SiH₃–SiH₃", "note": "Oxidation in one step. Its zero leaves out the coming together of H₂O₂ and H₃O⁺ from a dilute bath, whose free energy is +17 kJ/mol by ωB97M-V at 1 mol/L, from three waters round each. Its record lists a doubt.", "ωB97M-V": 139.5, "PBE0-D3(BJ)": 129.1, "LC-ωPBE-D3(BJ)": 157.7, "CCSD(T)": 144.3, "ωB97M-V in C-PCM": 148.1}, {"member": "SiH₂(SiH₃)–SiH₃", "note": "Oxidation in one step. Its zero leaves out the coming together of H₂O₂ and H₃O⁺ from a dilute bath, whose free energy is +17 kJ/mol by ωB97M-V at 1 mol/L, from three waters round each. Its record lists a doubt.", "ωB97M-V": 135.9, "PBE0-D3(BJ)": 126.1, "LC-ωPBE-D3(BJ)": 153.7, "CCSD(T)": 140.8, "ωB97M-V in C-PCM": 144.4}, {"member": "SiH(SiH₃)₂–SiH₃", "note": "Oxidation in one step. Its zero leaves out the coming together of H₂O₂ and H₃O⁺ from a dilute bath, whose free energy is +17 kJ/mol by ωB97M-V at 1 mol/L, from three waters round each. Its record lists a doubt.", "ωB97M-V": 141.1, "PBE0-D3(BJ)": 133.4, "LC-ωPBE-D3(BJ)": 157.5, "ωB97M-V in C-PCM": 155.3}]}, {"quantity": "the path's highest free energy above the separate reactants at 25 °C, in kJ/mol", "methods_and_checks": ["Each cluster is a free molecule, whose name gives the bond that breaks after a dash, or as atoms 1 and 2 of its SMILES, and one step's rate isn't a film's etch rate. The functionals' values are def2-TZVPD single points by PySCF 2.15.1, in SMD water unless another continuum is named, on B3LYP-D4's structures, which a learned potential proposed, and with B3LYP-D4's vibrations. Any CCSD(T) is Psi4 1.11's DLPNO, with MP2's correction to the basis limit and ωB97M-V's solvation. The separate reactants are the cluster alone, and the etchant with its waters, each at 1 mol/L but for water, which is pure. Every method's barrier is along the path whose top is the lowest found by ωB97M-V, though it may start from a minimum beside that path, and every method's highest free energy is on that same path, which needn't be the lowest by the other methods. These calculations missed their check against measurements. ωB97M-V's barriers are 13 kJ/mol (17%) off on average for molecules in water, and order 49 of 53 clearly different pairs rightly, but its differences are about as far off as the measured ones are large. Against films' etch rates it's 27 kJ/mol (30%) off for Si, Ge and their compounds, and 44 (54%) too low for metals' oxides. It orders only 24 of 35 clear pairs of films rightly, and wrongly makes nitride faster than silica in dilute HF, and Ge slower than Si in H₂O₂.", "In our oxidations by peroxides, ωB97M-V is on average 14 kJ/mol (about 12% of the barrier) above CCSD(T) at 100 highest saddles whose O–O is over 1.7 Å, by up to 49, but on average level with it at 292 shorter ones. So a barrier with a long O–O is probably too high, and its choice between two mechanisms with unlike O–O lengths is unreliable.", "The products' complex is the lowest oxidised form that was found, which may lie further steps beyond the last saddle.", "The etchant's parts start together, and the cost of bringing them together from a dilute bath is left out."], "members": [{"member": "SiH₃–SiH₃", "ωB97M-V": 139.5, "PBE0-D3(BJ)": 129.1, "LC-ωPBE-D3(BJ)": 157.7, "CCSD(T)": 144.3, "ωB97M-V in C-PCM": 148.1}, {"member": "SiH₂(SiH₃)–SiH₃", "ωB97M-V": 135.9, "PBE0-D3(BJ)": 126.1, "LC-ωPBE-D3(BJ)": 153.7, "CCSD(T)": 140.8, "ωB97M-V in C-PCM": 144.4}, {"member": "SiH(SiH₃)₂–SiH₃", "ωB97M-V": 141.1, "PBE0-D3(BJ)": 133.4, "LC-ωPBE-D3(BJ)": 157.5, "ωB97M-V in C-PCM": 155.3}]}]}